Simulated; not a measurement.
{"series": "Adsorption of compounds of Ta on bare rutile TiO₂(110)", "what_changes": "the ligands", "about": "These values are gathered from the members' own records, and the series may have further members that aren't given here. A pair of members is compared in the methods that have both. The methods disagree on it if two put it in opposite orders, each by more than any stated margin, and it's otherwise too close to tell if one is within that margin. Signs are counted likewise. A percentage is null where the mean size is within the margin. Agreement between methods doesn't show that they're right.", "quantities": [{"quantity": "adsorption energy, in eV", "methods_and_checks": ["Plane-wave PAW DFT, with one adsorbate in a periodic slab's cell. A learned potential proposed the poses, r²SCAN+rVV10 relaxed the best, and the other functionals took its lowest structure, which they relaxed again on metals and left as it was elsewhere, so another form may be lower in them. Each value is for the lowest structure found in which the adsorbate stays whole, counted from the clean slab and the free adsorbate, and is negative for binding. A member that reacted in every start, or in effect in its lowest structure, is missing. Reactions weren't searched for and no barrier was calculated, so a member with no remark on a lower product may be only metastable too. Members can also differ in their cell, as each one's coverage shows, and unlike surfaces in their slab's thickness and in how fully they're ended."], "members": [{"member": "TaCl5", "note": "0.9 per nm²; Cl bonded to the surface's Ti at 2.87 Å; the search also met a lower product of a reaction, at -2.65 eV in r²SCAN+rVV10; its class is unchecked against measurements", "r²SCAN+rVV10": -0.88, "rev-vdW-DF2": -0.7, "RPBE-D3": -0.72, "HSE06-D3": -1.15, "ωB97M-V": -0.94}, {"member": "Ta(NMe2)5", "note": "0.9 per nm²; H partly bonded to the surface's Ti at 2.24 Å; its class is unchecked against measurements; its own record has a doubt", "r²SCAN+rVV10": -1.18, "rev-vdW-DF2": -0.98, "RPBE-D3": -1.21, "HSE06-D3": -1.45}, {"member": "Ta(NtBu)(NEt2)3", "note": "0.7 per nm²; H partly bonded to the surface's Ti at 2.27 Å; the search also met a lower product of a reaction, at -2.80 eV in r²SCAN+rVV10; its class is unchecked against measurements", "r²SCAN+rVV10": -1.5, "rev-vdW-DF2": -1.2, "RPBE-D3": -1.62, "HSE06-D3": -1.85, "ωB97M-V": -1.57}], "agreement": {"margin": 0.05, "all methods": {"on_each_member's_sign": {"agree": 3, "disagree": 0}, "on_each_pair's_order": {"agree": 3, "disagree": 0}}, "rev-vdW-DF2 against r²SCAN+rVV10": {"on_each_member's_sign": {"agree": 3, "disagree": 0}, "on_each_pair's_order": {"agree": 3, "disagree": 0}, "mean_difference": 0.227, "mean_absolute_difference_as_percent_of_the_mean_size": 19.1, "mean_absolute_difference_in_changes_between_members_as_percent_of_their_mean_size": 19.4}, "RPBE-D3 against r²SCAN+rVV10": {"on_each_member's_sign": {"agree": 3, "disagree": 0}, "on_each_pair's_order": {"agree": 3, "disagree": 0}, "mean_difference": 0.00333, "mean_absolute_difference_as_percent_of_the_mean_size": 8.7, "mean_absolute_difference_in_changes_between_members_as_percent_of_their_mean_size": 45.2}, "HSE06-D3 against r²SCAN+rVV10": {"on_each_member's_sign": {"agree": 3, "disagree": 0}, "on_each_pair's_order": {"agree": 3, "disagree": 0}, "mean_difference": -0.297, "mean_absolute_difference_as_percent_of_the_mean_size": 25.0, "mean_absolute_difference_in_changes_between_members_as_percent_of_their_mean_size": 12.9}, "ωB97M-V against r²SCAN+rVV10": {"on_each_member's_sign": {"agree": 2, "disagree": 0}, "on_each_pair's_order": {"agree": 1, "disagree": 0}, "mean_difference": -0.065, "mean_absolute_difference_as_percent_of_the_mean_size": 5.5, "mean_absolute_difference_in_changes_between_members_as_percent_of_their_mean_size": 1.6}}}]}